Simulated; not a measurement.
{"formula": "Fr2Pd3Te4", "space_group": "Fmmm", "property": "orbital make-up of the electronic states", "method": {"name": "r²SCAN+rVV10, with Löwdin's projections of the states", "program": "our DFT code", "known_error": "In our tests on 61 crystals, our DFT code and VASP agreed within 0.05 eV on a centre and 1 point on a share nine times in ten, but another choice of orbitals often changes a share by 10 to 60% of itself, and typically moves a centre by 0.1 eV, or by 0.3 for an early metal's d and 0.7 for a metal's p."}, "notes": ["Our DFT code projects the states on free atoms' orbitals, made orthogonal by Löwdin's method, and our own script averages over energy, so counts and shares are approximate.", "A shell's centre is the mean energy of the middle 80% of its filled states, over all its element's atoms, and its marks are the means around their 10% and 90% points. Its count includes its share of the bonds, so a formally empty shell has one too.", "Energies are from the valence-band top, and states are counted down to −12 eV, or −17 for Te 5s and Te 5p. A shell may have gaps between its marks, so its centre is a mean and needn't be a level. Weight in a distant band can pull a mark far out, and the centre too.", "The shares of the highest filled and the lowest empty state are means over any states that are degenerate with them. Those within 0.3 eV can differ, since a flatter band nearby can outweigh that state.", "The rest of the states lies in shells that aren't named, such as most elements' outer s, or in no orbital, as between the atoms. Most metals' empty p shells aren't projected on, so their neighbours' counts and shares take in part of that weight.", "These states are calculated without spin–orbit coupling, which would split Te 5p.", "The remaining notes are on the crystal's structure and ground state.", "Nearly all the compounds of Fr from which the hull is built are copies of like elements' compounds, so a missing competing phase is likelier than usual.", "Without spin–orbit coupling, a narrow gap in r²SCAN+rVV10 of a compound of Sb, Te, Hg or Tl can be too wide as well as too narrow."], "structure": {"cell": {"a": 6.916, "b": 11.971, "c": 14.639}, "sites": [["Fr", "8i", 0, 0, 0.3548], ["Pd", "4a", 0, 0, 0], ["Pd", "8e", 0.25, 0.25, 0], ["Te", "16m", 0, 0.167, 0.1175]], "relaxed_in": "r²SCAN+rVV10", "starting_structure": "a guess, made by putting other elements into another crystal's structure, with its cell estimated from like compounds, by learned potentials and a fit to DFT's volumes"}, "values": {"filled_shells": {"Pd 4d": {"electrons_per_atom": 9.3, "centre_eV": -2.66, "lower_mark_eV": -4.4, "upper_mark_eV": -1.2}, "Te 5s": {"electrons_per_atom": 1.8, "centre_eV": -11.24, "lower_mark_eV": -12.1, "upper_mark_eV": -7.8}, "Te 5p": {"electrons_per_atom": 4.5, "centre_eV": -2.61, "lower_mark_eV": -4.7, "upper_mark_eV": -0.6}}, "shares_within_0.3_eV_of_the_valence_band_top_percent": {"Te 5p": 73, "Pd 4d": 25, "the rest": 3}, "shares_within_0.3_eV_of_the_conduction_band_bottom_percent": {"Te 5p": 53, "Pd 4d": 29, "Te 5s": 6, "the rest": 12}, "shares_of_the_highest_filled_state_percent": {"Te 5p": 78, "Pd 4d": 21, "the rest": 1}, "shares_of_the_lowest_empty_state_percent": {"Te 5p": 47, "Pd 4d": 29, "Te 5s": 7, "the rest": 17}}, "ground_state": {"method": "r²SCAN+rVV10", "program": "our DFT code", "energy_above_hull_meV_per_atom": 0, "magnetic_order": "none"}, "run_times": {"this_property": ["Our DFT code, r²SCAN+rVV10 single point with density of states (9 atoms, 6×6×6 k-mesh, 10×10×10 k-mesh for the density of states): 34 s on 16 vCPUs (AMD EPYC)."]}}